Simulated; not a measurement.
{"formula": "Li2PoO3", "space_group": "Cmme", "property": "Bader charges", "method": {"name": "r²SCAN+rVV10, with Bader's analysis of the density", "program": "our DFT code", "known_error": "In our tests on over 100 crystals, our DFT code's and VASP's mean charges of an element differed by 0.01 e in the median, and by about 0.3 e at most, in perchlorates, where our DFT code's match a calculation with all the electrons."}, "notes": ["Sites are numbered by element in the order of the structure's list, and are given only where an element's atoms differ by 0.05 e or more.", "A Bader charge is not an oxidation state: in a salt it's usually smaller, and in an alloy it also counts how the atoms share the space.", "Our own script averages the atoms' charges, and gives any maximum of the density on a bond between two like atoms of a non-metal or metalloid to those atoms.", "The values leave out spin–orbit coupling.", "The remaining notes are on the crystal's structure and ground state.", "Nearly all the compounds of Po from which the hull is built are copies of like elements' compounds, so a missing competing phase is likelier than usual."], "caution": "The crystal's structure or ground state is in some doubt; see the notes after the results.", "structure": {"cell": {"a": 4.333, "b": 10.099, "c": 8.029}, "sites": [["Li", "8m", 0, 0.0918, 0.1119], ["Po", "4g", 0, 0.25, 0.7095], ["O", "4g", 0, 0.25, 0.2676], ["O", "8m", 0, 0.101, 0.8673]], "relaxed_in": "r²SCAN+rVV10", "starting_structure": "a guess, made by putting other elements into another crystal's structure, with its cell estimated from like compounds, by learned potentials and a fit to DFT's volumes"}, "values": {"mean_charges_e": {"Li": 0.9, "Po": 2.25, "O": -1.35}, "charges_of_unlike_sites_e": {"O1": -1.38, "O2": -1.33}, "mean_basin_volumes_Å3": {"Li": 3.0, "Po": 23.2, "O": 17.4}}, "ground_state": {"method": "r²SCAN+rVV10", "program": "our DFT code", "energy_above_hull_meV_per_atom": 20, "magnetic_order": "none"}, "notes_on_the_results": {"notes": ["The basins leave out 7% of the cell, where the density is under 0.001 electrons per bohr³.", "The remaining notes are on the crystal's structure and ground state.", "The crystal's relaxation began in space group C2/m with 12 atoms in the primitive cell, and ended within 0.03 Å of the higher symmetry of space group Cmme.", "The crystal lies 20 meV per atom above another structure of this formula, one built by analogy with a form of Li₂TeO₃, in space group C2/c.", "Spin–orbit coupling narrows the gap in r²SCAN+rVV10 little, if at all. In our tests on such compounds of Pb, Bi or Po, that gap was typically 20 to 30% narrower than HSE06's, which may itself be too wide."]}, "run_times": {"this_property": ["Our DFT code, r²SCAN+rVV10 single point with Bader charges (12 atoms, 240 k-points): 15 s on 16 vCPUs (Intel Xeon)."]}}